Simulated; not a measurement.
{"formula": "Hf4Pd3Pt", "space_group": "Pm", "property": "Bader charges", "method": {"name": "r²SCAN, with Bader's analysis of the density", "program": "our DFT code", "known_error": "In our tests on over 100 crystals, our DFT code's and VASP's mean charges of an element differed by 0.01 e in the median, and by about 0.3 e at most, in perchlorates, where our DFT code's match a calculation with all the electrons."}, "notes": ["Sites are numbered by element in the order of the structure's list, and are given only where an element's atoms differ by 0.05 e or more.", "A Bader charge is not an oxidation state: in a salt it's usually smaller, and in an alloy it also counts how the atoms share the space.", "Our own script averages the atoms' charges, and gives any maximum of the density on a bond between two like atoms of a non-metal or metalloid to those atoms.", "Electrons between the atoms, as in an electride, count as an atom's unless the density has a maximum there.", "The values leave out spin–orbit coupling."], "structure": {"cell": {"a": 5.394, "b": 4.401, "c": 6.246, "beta": 90}, "sites": [["Hf", "1a", 0, 0, 0], ["Hf", "1a", 0.1996, 0, 0.4951], ["Hf", "1b", 0.4921, 0.5, 0.8511], ["Hf", "1b", 0.7055, 0.5, 0.3512], ["Pd", "1a", 0.5147, 0, 0.1286], ["Pd", "1a", 0.689, 0, 0.633], ["Pd", "1b", 0.0039, 0.5, 0.7217], ["Pt", "1b", 0.1925, 0.5, 0.2196]], "relaxed_in": "r²SCAN", "starting_structure": "a guess, made by putting other elements into another crystal's structure, and relaxing or resizing it with learned potentials"}, "values": {"mean_charges_e": {"Hf": 1.7, "Pd": -1.58, "Pt": -2.07}, "charges_of_unlike_sites_e": {"Pd1": -1.53, "Pd2": -1.64, "Pd3": -1.58}, "mean_basin_volumes_Å3": {"Hf": 14.1, "Pd": 22.3, "Pt": 25.1}}, "ground_state": {"method": "r²SCAN", "program": "our DFT code", "energy_above_hull_meV_per_atom": 12, "magnetic_order": "none"}, "run_times": {"this_property": ["Our DFT code, r²SCAN single point with Bader charges (8 atoms, 576 k-points): 33 s on 16 vCPUs (AMD EPYC)."]}}